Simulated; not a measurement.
{"series": "Paramagnetic pairs with S on a site of O in α-quartz SiO₂, at the charge +2", "what_changes": "its partner (a small v is a vacancy)", "about": "These values are gathered from the members' own records, and the series may have further members that aren't given here. A pair of members is compared in the methods that have both. The methods disagree on it if two put it in opposite orders, each by more than any stated margin, and it's otherwise too close to tell if one is within that margin. Signs are counted likewise. A percentage is null where the mean size is within the margin. Agreement between methods doesn't show that they're right.", "quantities": [{"quantity": "the principal hyperfine coupling of ¹⁷O, for the shell and along the axis where it's largest in HSE06, in MHz", "methods_and_checks": ["These are calculated by DFT in VASP, in HSE06, a dielectric-dependent PBE0, r²SCAN and PBEsol, all at HSE06's static structure, with no spin–orbit coupling. Even in the hybrids, a small isotropic part can be off by tens of per cent or more for that reason, as each record's tests on radicals show. Each cell has one k-point. For the same spin density a coupling goes as 1/S. Against measured couplings, HSE06's median error in size was 7% for nuclei other than transition-metal guests' own, which passed our check, and 39% for those, which missed it: d³ and d⁵ ions were too small, and the d⁷ and d⁸ ions of Co, Ni and Cu too large."], "members": [{"member": "Al_Si, S = 1/2", "HSE06": -81.1, "DD-PBE0": -85.8, "r²SCAN": -89.4, "PBEsol": -69.7}, {"member": "B_Si, S = 1/2", "HSE06": -89.3, "DD-PBE0": -94.3, "r²SCAN": -98.6, "PBEsol": -77.6}, {"member": "Ga_Si, S = 1/2", "HSE06": -83.6, "DD-PBE0": -88.6, "r²SCAN": -91.7, "PBEsol": -71.8}], "agreement": {"margin": 1.0, "all methods": {"on_each_member's_sign": {"agree": 3, "disagree": 0}, "on_each_pair's_order": {"agree": 3, "disagree": 0}}, "DD-PBE0 against HSE06": {"on_each_member's_sign": {"agree": 3, "disagree": 0}, "on_each_pair's_order": {"agree": 3, "disagree": 0}, "mean_difference": -4.9, "mean_absolute_difference_as_percent_of_the_mean_size": 5.8, "mean_absolute_difference_in_changes_between_members_as_percent_of_their_mean_size": 3.7}, "r²SCAN against HSE06": {"on_each_member's_sign": {"agree": 3, "disagree": 0}, "on_each_pair's_order": {"agree": 3, "disagree": 0}, "mean_difference": -8.57, "mean_absolute_difference_as_percent_of_the_mean_size": 10.1, "mean_absolute_difference_in_changes_between_members_as_percent_of_their_mean_size": 14.6}, "PBEsol against HSE06": {"on_each_member's_sign": {"agree": 3, "disagree": 0}, "on_each_pair's_order": {"agree": 3, "disagree": 0}, "mean_difference": 11.6, "mean_absolute_difference_as_percent_of_the_mean_size": 13.7, "mean_absolute_difference_in_changes_between_members_as_percent_of_their_mean_size": 4.9}}}, {"quantity": "the principal hyperfine coupling of ²⁹Si, for the shell and along the axis where it's largest in HSE06, in MHz", "methods_and_checks": ["These are calculated by DFT in VASP, in HSE06, a dielectric-dependent PBE0, r²SCAN and PBEsol, all at HSE06's static structure, with no spin–orbit coupling. Even in the hybrids, a small isotropic part can be off by tens of per cent or more for that reason, as each record's tests on radicals show. Each cell has one k-point. For the same spin density a coupling goes as 1/S. Against measured couplings, HSE06's median error in size was 7% for nuclei other than transition-metal guests' own, which passed our check, and 39% for those, which missed it: d³ and d⁵ ions were too small, and the d⁷ and d⁸ ions of Co, Ni and Cu too large."], "members": [{"member": "Al_Si, S = 1/2", "HSE06": 20.9, "DD-PBE0": 22.2, "r²SCAN": 25.0, "PBEsol": 19.7}, {"member": "B_Si, S = 1/2", "HSE06": 21.1, "DD-PBE0": 22.3, "r²SCAN": 25.3, "PBEsol": 20.4}, {"member": "Ga_Si, S = 1/2", "HSE06": 21.6, "DD-PBE0": 23.0, "r²SCAN": 25.8, "PBEsol": 20.2}], "agreement": {"margin": 1.0, "all methods": {"on_each_member's_sign": {"agree": 3, "disagree": 0}, "on_each_pair's_order": {"agree": 0, "disagree": 0, "too_close_to_tell": 3}}, "DD-PBE0 against HSE06": {"on_each_member's_sign": {"agree": 3, "disagree": 0}, "on_each_pair's_order": {"agree": 0, "disagree": 0, "too_close_to_tell": 3}, "mean_difference": 1.3, "mean_absolute_difference_as_percent_of_the_mean_size": 6.1, "mean_absolute_difference_in_changes_between_members_as_percent_of_their_mean_size": null}, "r²SCAN against HSE06": {"on_each_member's_sign": {"agree": 3, "disagree": 0}, "on_each_pair's_order": {"agree": 0, "disagree": 0, "too_close_to_tell": 3}, "mean_difference": 4.17, "mean_absolute_difference_as_percent_of_the_mean_size": 19.7, "mean_absolute_difference_in_changes_between_members_as_percent_of_their_mean_size": null}, "PBEsol against HSE06": {"on_each_member's_sign": {"agree": 3, "disagree": 0}, "on_each_pair's_order": {"agree": 0, "disagree": 0, "too_close_to_tell": 3}, "mean_difference": -1.1, "mean_absolute_difference_as_percent_of_the_mean_size": 5.2, "mean_absolute_difference_in_changes_between_members_as_percent_of_their_mean_size": null}}}]}